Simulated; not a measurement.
{"material": "P4/mmm FeNi(100) on P-3m1 La₂O₃(0001)", "family": "metals on semiconductors and insulators", "design": {"substrate": "La2O3", "film": "FeNi", "fit": 1}, "method": "One abrupt interface between two stoichiometric slabs in vacuum, at 0 K, with the film strained to the substrate. Indices are on the axes of each space group's standard setting. Each crystal was relaxed beforehand in r²SCAN+rVV10 in VASP. The learned potential PET-MAD ranked its faces and endings, and with D3 chose the arrangement, and but for magnetic metals and some other magnets set the film's thinning and inner displacements and each slab's far face, which DFT holds as they are. r²SCAN+rVV10 in our DFT code (PAW, 480 eV, dipole correction) relaxed up to 6 Å on each side of the interface, and the same atoms of each slab alone, for up to three pairs of endings. The values are those of the pair with the highest work of separation less the cost of its two cuts, which is the potential's less what the bare slabs gain in DFT. Band edges are those of the unstrained bulk crystals in HSE06, plus any spin–orbit shift from r²SCAN in VASP, lined up by the atoms' potentials in each slab's middle, and followed to the interface along any field there.", "check_against_measurements": {"summary": "The barriers were compared with published measurements on 249 pairs, whatever face was measured and with a pair's two barriers related by its measured gap, and were 0.45 eV off for electrons and 0.53 for holes (root mean square), with the largest misses on wide gaps. Their differences between two substrates under one metal beat predicting none, though for electrons only narrowly without the gaps of over 5 eV, but those between two metals on one substrate didn't: they were 0.44 eV off against 0.38, though 70% of those measured at 0.2 eV or more had the right sign. The works were compared with those of 62 pairs, mostly from liquid drops on ceramics or glass and then raised by 28% (the median by which the solid metals' calculated surface energies exceed their liquids' measured surface tensions), and were 0.76 J/m² too high on average, most of all on nitrides, SiC and diamond, and their differences were worse than predicting none (1.04 against 0.54 J/m²). The dipole is unchecked. Where two metals' barriers were calculated to differ by 0.65 eV or more, the measured difference was typically a third of that, so a ranking of metals is the calculation's, and may not hold in real contacts. The 25 electron barriers that were calculated at 0.6 eV or less, with 1.5 eV or more for holes, were 0.5 eV too low on average. About a fifth of the library was added after this comparison: most of its magnets, ordered alloys and semimetals, every crystal of over 24 atoms, and those with Pr, Nd or a noble gas. Eleven electron barriers with those metals, seven of them Cr's, were then 0.77 eV off, or 0.43 without Cr on BN, which was 2.2 eV too low. Three more were stopped unfinished.", "properties": {"electron barrier": {"bar": "missed, with an error in a change of substrate of 0.63 eV, against a bar of 0.40 and 1.31 for predicting no change", "least_change_taken_as_resolved": "0.65 eV"}, "hole barrier": {"bar": "missed, with an error in a change of substrate of 0.80 eV, against a bar of 0.40 and 1.71 for predicting no change", "least_change_taken_as_resolved": "0.8 eV"}}, "failed": {"a barrier's change between two metals on one substrate": "an error of 0.44 eV, against a bar of 0.40 and 0.38 for predicting no change", "work of separation": "an error in a change of 1.04 J/m², against a bar of 0.45 and 0.54 for predicting no change"}}, "known_limit": "Against measurements of liquid metals on crystals with a gap, this method's works of separation did worse than predicting no change. They are those of ideal, clean faces, and can be many times the measured ones, above all on diamond, SiC and nitrides.", "warnings": ["r²SCAN often makes a magnetic metal's moments too large, as it may FeNi's.", "Nothing tests how far the two crystals would react in time, or whether this interface could be grown. Other faces, endings or oxygen contents can give very different values."], "substrate": {"formula": "La2O3", "space_group": "P-3m1", "lattice_lengths_A": [3.924, 3.924, 6.077], "face": "(0001)", "cells_in_the_ending": 1, "outer_planes_before_relaxing": "O, La at 0.7 Å, O at 2.1 Å", "on_the_relaxed_bare_face": "each element's outermost atom lies at a depth of 0.0 Å for O and 0.6 Å for La", "hse06_gap_eV": 5.27, "r2scan_rvv10_gap_without_spin_orbit_coupling_eV": 4.18, "spin_orbit_coupling_included": true, "bare_ionisation_energy_eV": 6.37, "bare_electron_affinity_eV": 1.09}, "film": {"formula": "FeNi", "space_group": "P4/mmm", "lattice_lengths_A": [2.498, 2.498, 3.536], "face": "(100)", "cells_in_the_ending": 1, "outer_planes_before_relaxing": "Ni, Fe at 1.2 Å, Ni at 2.5 Å", "on_the_relaxed_bare_face": "each element's outermost atom lies at a depth of 0.0 Å for Ni and 1.1 Å for Fe", "note": "The lattice lengths are the unstrained crystal's, and the bare levels the strained film's.", "bare_work_function_eV": 4.58}, "fit": "6 cells of FeNi(100) on 4 of La₂O₃(0001), with [001] along [1-100], in 53.3 Å² and 120 atoms; the film is strained by +4.7% and −3.9% in the plane and −0.5% along its normal", "values": {"electron_barrier_eV": 1.82, "hole_barrier_eV": 3.45, "work_of_separation_J_per_m2": 1.83, "shortest_distance_across_A": 1.95, "interface_dipole_eV": 1.67}, "standard_errors": {}, "definitions": {"electron_barrier_eV": "The substrate's conduction edge less the Fermi level.", "hole_barrier_eV": "The Fermi level less the substrate's valence edge.", "work_of_separation_J_per_m2": "The energy to part the interface into two relaxed slabs, with the film still strained.", "shortest_distance_across_A": "The shortest distance between an atom of the substrate and one of the film.", "interface_dipole_eV": "How far joining raises the film's levels against the substrate's, from where a common vacuum level puts them."}, "search": ["the learned potential PET-MAD, with D3's dispersion, relaxed 32 placings of 2 pairs of endings, and has a work of separation of 1.92 J/m² for this one", "La₂O₃ ends, before relaxing and in one cell of its face, in O, La at 0.7 Å, O at 2.1 Å", "FeNi ends, before relaxing and in one cell of its face, in Ni, Fe at 1.2 Å, Ni at 2.5 Å", "FeNi's (100) is (110) on the fcc-like axes that are often used for it", "the potential has no spin, and was given Cr in place of Fe", "in the search, magnetic FeNi kept its bulk's structure throughout"], "other_endings": ["in the same DFT with FeNi ending in Fe, Ni at 1.2 Å, Fe at 2.5 Å, which ranks 0.36 J/m² behind: electron barrier 1.21 eV, hole barrier 4.06 eV, dipole +1.67 eV and work of separation 1.49 J/m², with a bare work function of 3.98 eV for FeNi and Fe–O nearest across (its joined cell's furthest atom, of O, moved 0.23 Å)"], "bonding": "shortest distance across 1.95 Å (Ni–O, the film's atom first); contacts within 1.17 times their covalent radii and 0.7 Å of both atoms' shortest: Ni–O 9.4 per nm² at 1.95–2.03 Å, Ni–La 1.9 per nm² at 2.94 Å, Fe–La 1.9 per nm² at 3.70 Å", "magnetism": ["bulk FeNi is ferromagnetic, with 2.9 µB on Fe and 0.7 µB on Ni and 3.5 µB for each formula unit, which came lowest from 10 collinear starts in VASP's r²SCAN before it was relaxed, by 135 meV for each magnetic atom; longer and non-collinear orders weren't tried, and the real crystal's may differ", "in our DFT code's spheres, which differ from VASP's, its magnetic atoms nearest the interface have 0.7 to 0.9 µB on Ni, against 1.0 µB on Ni at the bare face; inside the slab they have 3.0 µB on Fe and 0.8 µB on Ni", "with spins started as in the bulk, the joined cell has 111.4 µB, and its parts 113.1"], "moments_of_the_structures_atoms_bohr_magnetons": [0.0, -0.0, 0.0, -0.0, 0.0, 0.0, -0.0, -0.0, -0.0, 0.0, -0.0, 0.0, -0.0, -0.01, 0.01, 0.0, -0.0, 0.0, -0.0, 0.0, 0.0, -0.0, -0.0, -0.0, -0.0, -0.0, -0.0, -0.0, -0.01, 0.04, 0.0, -0.0, 0.0, -0.0, 0.0, 0.0, -0.0, -0.0, -0.0, 0.0, -0.0, 0.0, -0.0, -0.02, 0.01, 0.0, -0.0, 0.0, -0.0, 0.0, 0.0, -0.0, -0.0, -0.0, 0.0, -0.0, 0.0, -0.0, -0.01, 0.01, 3.2, 0.83, 2.96, 0.81, 2.99, 0.8, 3.0, 0.83, 3.08, 0.86, 3.21, 0.82, 2.96, 0.81, 2.99, 0.8, 3.01, 0.8, 3.1, 0.83, 3.2, 0.82, 2.96, 0.81, 2.99, 0.79, 3.0, 0.8, 3.08, 0.74, 3.21, 0.83, 2.96, 0.81, 2.99, 0.81, 3.01, 0.85, 3.1, 0.94, 3.21, 0.83, 2.96, 0.81, 3.0, 0.8, 3.02, 0.83, 3.12, 0.86, 3.2, 0.82, 2.96, 0.81, 2.99, 0.8, 3.0, 0.8, 3.1, 0.83], "structure": {"cell_A": [[0.0, 6.797, 0.0], [-7.848, 0.0, 0.0], [0.0, 0.0, 43.2]], "symbols": "O La O La O O La O La O O La O La O O La O La O O La O La O O La O La O O La O La O O La O La O O La O La O O La O La O O La O La O O La O La O Fe Ni Fe Ni Fe Ni Fe Ni Fe Ni Fe Ni Fe Ni Fe Ni Fe Ni Fe Ni Fe Ni Fe Ni Fe Ni Fe Ni Fe Ni Fe Ni Fe Ni Fe Ni Fe Ni Fe Ni Fe Ni Fe Ni Fe Ni Fe Ni Fe Ni Fe Ni Fe Ni Fe Ni Fe Ni Fe Ni", "substrate_atoms": 60, "positions_from_the_learned_potential_A": [[-3.93, 2.26, 6.86], [-1.96, 1.13, 7.48], [-3.92, 0.01, 9.02], [-3.93, 2.26, 10.51], [-1.96, 1.13, 11.19], [-3.92, 2.27, 12.95], [-1.96, 1.13, 13.61], [-3.92, 0.0, 15.1], [-3.92, 2.27, 16.59], [-1.96, 1.13, 17.25], [-3.93, 2.25, 19.05], [-1.97, 1.13, 19.67], [-3.93, 6.67, 21.18], [-3.93, 2.39, 22.69], [-2.07, 1.14, 23.32], [-5.89, 5.66, 6.86], [-3.93, 4.53, 7.48], [-5.88, 3.4, 9.02], [-5.89, 5.66, 10.51], [-3.92, 4.53, 11.19], [-5.89, 5.66, 12.95], [-3.92, 4.53, 13.61], [-5.89, 3.4, 15.1], [-5.89, 5.66, 16.59], [-3.92, 4.53, 17.25], [-5.91, 5.67, 19.03], [-3.93, 4.55, 19.67], [-5.81, 3.45, 21.26], [-5.9, 5.7, 22.7], [-3.91, 4.57, 23.66], [-0.0, 2.26, 6.86], [-5.89, 1.13, 7.48], [-7.85, 0.01, 9.02], [-0.0, 2.26, 10.51], [-5.88, 1.13, 11.19], [-0.0, 2.27, 12.95], [-5.89, 1.13, 13.61], [0.0, 0.0, 15.1], [-0.0, 2.27, 16.59], [-5.89, 1.13, 17.25], [-7.85, 2.27, 19.06], [-5.88, 1.13, 19.67], [-7.85, 0.05, 21.28], [-7.85, 2.26, 22.75], [-5.78, 1.14, 23.33], [-1.96, 5.66, 6.86], [-0.0, 4.53, 7.48], [-1.96, 3.4, 9.02], [-1.96, 5.66, 10.51], [-7.85, 4.53, 11.19], [-1.96, 5.66, 12.95], [-0.0, 4.53, 13.61], [-1.96, 3.4, 15.1], [-1.96, 5.66, 16.59], [-0.0, 4.53, 17.25], [-1.94, 5.67, 19.03], [-0.0, 4.53, 19.67], [-2.03, 3.45, 21.25], [-1.95, 5.71, 22.69], [-7.84, 4.52, 23.27], [-6.52, 6.07, 36.34], [-5.22, 0.97, 35.1], [-6.52, 6.07, 33.86], [-5.22, 0.97, 32.61], [-6.52, 6.07, 31.37], [-5.22, 0.97, 30.13], [-6.52, 6.07, 28.89], [-5.22, 0.97, 27.64], [-6.52, 6.07, 26.4], [-5.22, 0.97, 25.16], [-6.52, 2.67, 36.34], [-5.22, 4.37, 35.1], [-6.52, 2.67, 33.86], [-5.22, 4.37, 32.61], [-6.52, 2.67, 31.37], [-5.22, 4.37, 30.13], [-6.52, 2.67, 28.89], [-5.22, 4.37, 27.64], [-6.52, 2.67, 26.4], [-5.22, 4.37, 25.16], [-1.29, 6.07, 36.34], [-7.83, 0.97, 35.1], [-1.29, 6.07, 33.86], [-7.83, 0.97, 32.61], [-1.29, 6.07, 31.37], [-7.83, 0.97, 30.13], [-1.29, 6.07, 28.89], [-7.83, 0.97, 27.64], [-1.29, 6.07, 26.4], [-7.83, 0.97, 25.16], [-1.29, 2.67, 36.34], [-7.83, 4.37, 35.1], [-1.29, 2.67, 33.86], [-7.83, 4.37, 32.61], [-1.29, 2.67, 31.37], [-7.83, 4.37, 30.13], [-1.29, 2.67, 28.89], [-7.83, 4.37, 27.64], [-1.29, 2.67, 26.4], [-7.83, 4.37, 25.16], [-3.91, 6.07, 36.34], [-2.6, 0.97, 35.1], [-3.91, 6.07, 33.86], [-2.6, 0.97, 32.61], [-3.91, 6.07, 31.37], [-2.6, 0.97, 30.13], [-3.91, 6.07, 28.89], [-2.6, 0.97, 27.64], [-3.91, 6.07, 26.4], [-2.6, 0.97, 25.16], [-3.91, 2.67, 36.34], [-2.6, 4.37, 35.1], [-3.91, 2.67, 33.86], [-2.6, 4.37, 32.61], [-3.91, 2.67, 31.37], [-2.6, 4.37, 30.13], [-3.91, 2.67, 28.89], [-2.6, 4.37, 27.64], [-3.91, 2.67, 26.4], [-2.6, 4.37, 25.16]], "relaxed_positions_A": [[-3.93, 2.26, 6.86], [-1.96, 1.13, 7.48], [-3.92, 0.01, 9.02], [-3.93, 2.26, 10.51], [-1.96, 1.13, 11.19], [-3.92, 2.27, 12.95], [-1.96, 1.13, 13.61], [-3.92, 0.0, 15.1], [-3.92, 2.27, 16.59], [-1.96, 1.13, 17.25], [-3.92, 2.24, 19.03], [-1.96, 1.13, 19.7], [-3.93, 6.68, 21.16], [-3.92, 2.35, 22.66], [-2.02, 1.13, 23.2], [-5.89, 5.66, 6.86], [-3.93, 4.53, 7.48], [-5.88, 3.4, 9.02], [-5.89, 5.66, 10.51], [-3.92, 4.53, 11.19], [-5.89, 5.66, 12.95], [-3.92, 4.53, 13.61], [-5.89, 3.4, 15.1], [-5.89, 5.66, 16.59], [-3.92, 4.53, 17.25], [-5.91, 5.67, 19.03], [-3.92, 4.53, 19.67], [-5.79, 3.44, 21.19], [-5.88, 5.68, 22.66], [-3.92, 4.53, 23.57], [-0.0, 2.26, 6.86], [-5.89, 1.13, 7.48], [-7.85, 0.01, 9.02], [-0.0, 2.26, 10.51], [-5.88, 1.13, 11.19], [0.0, 2.27, 12.95], [-5.89, 1.13, 13.61], [0.0, 0.0, 15.1], [0.0, 2.27, 16.59], [-5.89, 1.13, 17.25], [-7.85, 2.28, 19.06], [-5.89, 1.13, 19.7], [-7.85, 0.03, 21.2], [-7.85, 2.24, 22.74], [-5.82, 1.13, 23.21], [-1.96, 5.66, 6.86], [-0.0, 4.53, 7.48], [-1.96, 3.4, 9.02], [-1.96, 5.66, 10.51], [-7.85, 4.53, 11.19], [-1.96, 5.66, 12.95], [0.0, 4.53, 13.61], [-1.96, 3.4, 15.1], [-1.96, 5.66, 16.59], [0.0, 4.53, 17.25], [-1.94, 5.67, 19.03], [0.0, 4.54, 19.71], [-2.06, 3.44, 21.19], [-1.97, 5.68, 22.66], [-7.85, 4.51, 23.1], [-6.53, 6.07, 36.41], [-5.22, 0.97, 35.16], [-6.53, 6.07, 33.92], [-5.22, 0.97, 32.68], [-6.53, 6.07, 31.43], [-5.22, 0.97, 30.15], [-6.53, 6.06, 28.92], [-5.26, 0.97, 27.62], [-6.5, 6.01, 26.33], [-5.36, 1.02, 25.1], [-6.53, 2.67, 36.41], [-5.22, 4.37, 35.16], [-6.53, 2.67, 33.92], [-5.22, 4.37, 32.68], [-6.53, 2.67, 31.43], [-5.22, 4.37, 30.16], [-6.53, 2.68, 28.91], [-5.21, 4.36, 27.63], [-6.55, 2.75, 26.31], [-5.11, 4.34, 25.2], [-1.3, 6.07, 36.41], [-7.84, 0.97, 35.16], [-1.3, 6.07, 33.92], [-7.84, 0.97, 32.68], [-1.3, 6.07, 31.43], [-7.84, 0.97, 30.17], [-1.3, 6.06, 28.92], [-7.84, 0.98, 27.7], [-1.33, 6.01, 26.33], [-7.84, 0.92, 25.37], [-1.3, 2.67, 36.41], [-7.84, 4.37, 35.16], [-1.3, 2.67, 33.92], [-7.84, 4.37, 32.68], [-1.3, 2.67, 31.43], [-7.84, 4.36, 30.15], [-1.3, 2.68, 28.91], [-7.84, 4.37, 27.62], [-1.28, 2.74, 26.31], [-7.84, 4.46, 25.05], [-3.91, 6.07, 36.41], [-2.61, 0.97, 35.16], [-3.91, 6.07, 33.92], [-2.61, 0.97, 32.68], [-3.91, 6.07, 31.43], [-2.61, 0.97, 30.15], [-3.91, 6.07, 28.9], [-2.57, 0.97, 27.62], [-3.91, 6.2, 26.32], [-2.47, 1.02, 25.1], [-3.91, 2.67, 36.41], [-2.61, 4.37, 35.16], [-3.91, 2.67, 33.92], [-2.61, 4.37, 32.68], [-3.91, 2.67, 31.43], [-2.61, 4.37, 30.16], [-3.91, 2.66, 28.92], [-2.62, 4.36, 27.63], [-3.92, 2.54, 26.36], [-2.73, 4.33, 25.2]], "largest_force_eV_per_A": 0.033}, "run_times": ["structure search with the learned potential PET-MAD and D3 (120 atoms): 151 s on 16 vCPUs (Intel Xeon).", "r²SCAN+rVV10 potentials and edges of a bulk crystal in our DFT code (5 atoms): 6 s on 16 vCPUs (AMD EPYC).", "HSE06 band edges of a bulk crystal in our DFT code (5 atoms): 7 s on 16 vCPUs (AMD EPYC).", "r²SCAN+rVV10 relaxation of a slab in our DFT code, 5 runs (60 to 120 atoms): 39 to 2,344 s each on 16 vCPUs (AMD EPYC).", "r²SCAN+rVV10 single point of a slab in our DFT code, 2 runs (120 atoms): 306 to 391 s each on 60 vCPUs (AMD EPYC).", "r²SCAN+rVV10 single point of a slab in our DFT code, 3 runs (60 atoms): 71 to 238 s each on 16 vCPUs (AMD EPYC, Intel Xeon)."]}